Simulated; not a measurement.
{"material": "Fm-3m Mg₂Sn(111) on P6₃mc CdSe(10-10)", "family": "junctions of semiconductors and insulators", "design": {"substrate": "CdSe", "film": "Mg2Sn", "fit": 1}, "method": "One abrupt interface between two stoichiometric slabs in vacuum, at 0 K, with the film strained to the substrate. Indices are on the axes of each space group's standard setting. Each crystal was relaxed beforehand in r²SCAN+rVV10 in VASP. The learned potential PET-MAD ranked its faces and endings, and with D3 chose the arrangement, and but for magnetic metals and some other magnets set the film's thinning and inner displacements and each slab's far face, which DFT holds as they are. r²SCAN+rVV10 in our DFT code (PAW, 480 eV, dipole correction) relaxed up to 6 Å on each side of the interface, and the same atoms of each slab alone, for up to three pairs of endings. The values are those of the pair with the highest work of separation less the cost of its two cuts, which is the potential's less what the bare slabs gain in DFT. Band edges are those of the unstrained bulk crystals in HSE06, plus any spin–orbit shift from r²SCAN in VASP, lined up by the atoms' potentials in each slab's middle, and followed to the interface along any field there.", "check_against_measurements": {"summary": "The valence offsets were compared with published measurements on 103 pairs, whatever face was measured, and the conduction offsets on 40, many of them derived from measured gaps. They were 0.91 and 0.93 eV off (root mean square). Half of the valence offsets were within 0.38 eV, but 19 missed by over 1 eV, and the worst by 3.9 eV. Sorted afterwards, those with a face that is said to be made neutral by a partly filled plane, or with a warning of a field, did no better than predicting no change, and those with a gap of over 6 eV were about 1.2 eV off. The work and the dipole are unchecked. About a fifth of the library was added after this comparison: most of its magnets, ordered alloys and semimetals, every crystal of over 24 atoms, and those with Pr, Nd or a noble gas.", "properties": {"valence offset": {"bar": "missed, with a mean error in a change of 0.92 eV, against a bar of 0.35 and 1.76 for predicting no change", "least_change_taken_as_resolved": "0.95 eV"}, "conduction offset": {"bar": "missed, with a mean error in a change of 0.70 eV, against a bar of 0.35 and 1.42 for predicting no change", "least_change_taken_as_resolved": "0.95 eV"}}}, "known_limit": "Our DFT code often warns that a k-mesh, which is shifted off Γ, lacks the crystal's symmetry. For 107 bulk crystals with that warning, the HSE06 gaps were within 0.1 eV of VASP's. Its effect on the slabs is untested.", "warnings": ["Nothing tests how far the two crystals would react in time, or whether this interface could be grown. Other faces, endings or oxygen contents can give very different values."], "caution": "Some of these results are doubtful; see the notes after them.", "substrate": {"formula": "CdSe", "space_group": "P6_3mc", "lattice_lengths_A": [4.328, 4.328, 7.049], "face": "(10-10)", "cells_in_the_ending": 1, "outer_planes_before_relaxing": "CdSe, CdSe at 1.2 Å", "on_the_relaxed_bare_face": "each element's outermost atom lies at a depth of 0.0 Å for Se and 0.8 Å for Cd", "hse06_gap_eV": 1.46, "r2scan_rvv10_gap_without_spin_orbit_coupling_eV": 1.08, "spin_orbit_coupling_included": true, "bare_ionisation_energy_eV": 6.22, "bare_electron_affinity_eV": 4.77}, "film": {"formula": "Mg2Sn", "space_group": "Fm-3m", "lattice_lengths_A": [6.737, 6.737, 6.737], "face": "(111)", "cells_in_the_ending": 1, "outer_planes_before_relaxing": "Mg, Sn at 1.0 Å, Mg at 1.9 Å", "on_the_relaxed_bare_face": "each element's outermost atom lies at a depth of 0.0 Å for Mg and 0.6 Å for Sn", "note": "The lattice lengths are the unstrained crystal's, and the bare levels the strained film's.", "hse06_gap_eV": 0.04, "r2scan_rvv10_gap_without_spin_orbit_coupling_eV": 0.2, "spin_orbit_coupling_included": true, "bare_ionisation_energy_eV": 3.35, "bare_electron_affinity_eV": 3.3}, "fit": "3 cells of Mg₂Sn(111) on 2 of CdSe(10-10), with [11-2] along [1-21-3], in 61.0 Å² and 102 atoms; the film is strained by +4.9% and −1.4% in the plane and −0.6% along its normal", "values": {"valence_offset_eV": 1.53, "conduction_offset_eV": 0.11, "work_of_separation_J_per_m2": 0.7, "shortest_distance_across_A": 2.58, "interface_dipole_eV": -1.35, "alignment": "a broken gap (type III), with the lower conduction edge in CdSe and the higher valence edge in Mg₂Sn"}, "standard_errors": {"valence_offset_eV": 0.2, "conduction_offset_eV": 0.2, "interface_dipole_eV": 0.2}, "definitions": {"valence_offset_eV": "The film's valence edge less the substrate's.", "conduction_offset_eV": "The film's conduction edge less the substrate's.", "work_of_separation_J_per_m2": "The energy to part the interface into two relaxed slabs, with the film still strained.", "shortest_distance_across_A": "The shortest distance between an atom of the substrate and one of the film.", "interface_dipole_eV": "How far joining raises the film's levels against the substrate's, from where a common vacuum level puts them.", "standard_errors": "Rough allowances for tied endings, a field in a slab, charge in r²SCAN's bands or a semimetal's gap on the k-mesh. They aren't statistical, and leave out the method's own error."}, "search": ["the learned potential PET-MAD, with D3's dispersion, relaxed 32 placings, and has a work of separation of 0.74 J/m² for this one", "CdSe ends, before relaxing and in one cell of its face, in CdSe, CdSe at 1.2 Å", "Mg₂Sn ends, before relaxing and in one cell of its face, in Mg, Sn at 1.0 Å, Mg at 1.9 Å"], "other_endings": [], "bonding": "shortest distance across 2.58 Å (Mg–Se, the film's atom first); contacts within 1.17 times their covalent radii and 0.7 Å of both atoms' shortest: Mg–Se 4.9 per nm² at 2.58–2.94 Å, Sn–Cd 3.3 per nm² at 2.85–2.91 Å, Mg–Cd 3.3 per nm² at 2.99–3.24 Å", "structure": {"cell_A": [[4.328, 7.049, 0.0], [-4.328, 7.049, 0.0], [0.0, 0.0, 57.6]], "symbols": "Cd Se Cd Se Cd Se Cd Se Cd Se Cd Se Cd Se Cd Se Cd Se Cd Se Cd Se Cd Se Cd Se Cd Se Cd Se Cd Se Cd Se Cd Se Cd Se Cd Se Cd Se Cd Se Cd Se Cd Se Mg Sn Mg Mg Sn Mg Mg Sn Mg Mg Sn Mg Mg Sn Mg Mg Sn Mg Mg Sn Mg Mg Sn Mg Mg Sn Mg Mg Sn Mg Mg Sn Mg Mg Sn Mg Mg Sn Mg Mg Sn Mg Mg Sn Mg Mg Sn Mg Mg Sn Mg Mg Sn Mg", "substrate_atoms": 48, "positions_from_the_learned_potential_A": [[2.17, 6.54, 8.09], [2.16, 4.15, 7.26], [0.0, 3.52, 8.6], [0.0, 0.8, 8.72], [0.0, 14.05, 11.24], [-0.0, 11.4, 11.16], [-2.16, 10.57, 12.44], [-2.16, 7.92, 12.44], [2.16, 7.05, 14.93], [2.16, 4.39, 14.93], [0.0, 3.52, 16.18], [0.0, 0.87, 16.18], [-0.0, 14.1, 18.68], [-0.0, 11.44, 18.68], [-2.16, 10.57, 19.93], [-2.16, 7.92, 19.93], [2.16, 7.05, 22.43], [2.16, 4.39, 22.43], [0.02, 3.56, 23.72], [-0.02, 0.92, 23.63], [3.86, 7.13, 26.1], [-0.06, 11.54, 26.17], [-1.4, 9.78, 27.55], [-2.31, 7.37, 26.98], [-2.16, 6.54, 8.09], [-2.16, 4.15, 7.26], [0.0, 10.57, 8.6], [0.0, 7.85, 8.72], [0.0, 7.0, 11.24], [-0.0, 4.35, 11.16], [2.16, 10.57, 12.44], [2.16, 7.92, 12.44], [-2.16, 7.05, 14.93], [-2.16, 4.39, 14.93], [0.0, 10.57, 16.18], [0.0, 7.92, 16.18], [-0.0, 7.05, 18.68], [-0.0, 4.39, 18.68], [2.16, 10.57, 19.93], [2.16, 7.92, 19.93], [-2.16, 7.05, 22.43], [-2.16, 4.39, 22.43], [0.01, 10.59, 23.68], [-0.01, 7.94, 23.6], [0.13, 6.84, 25.96], [0.47, 4.28, 26.44], [-2.03, 4.26, 27.4], [1.86, 8.56, 26.95], [-1.41, 4.43, 50.34], [1.45, 9.13, 49.74], [0.01, 2.08, 48.66], [1.47, 9.13, 46.77], [0.01, 2.08, 45.78], [-1.45, 4.43, 44.82], [0.02, 2.08, 42.87], [-1.43, 4.43, 41.91], [1.44, 9.13, 40.95], [-1.42, 4.43, 39.0], [1.45, 9.13, 38.05], [-0.0, 2.08, 37.09], [1.46, 9.13, 35.14], [0.01, 2.08, 34.18], [-1.47, 4.42, 33.22], [-0.02, 2.05, 31.23], [-1.5, 4.4, 30.29], [1.49, 8.93, 29.46], [2.92, 6.78, 50.34], [1.45, 4.43, 49.74], [0.01, 11.48, 48.66], [1.47, 4.43, 46.77], [0.01, 11.48, 45.78], [2.88, 6.78, 44.82], [0.02, 11.48, 42.87], [2.9, 6.78, 41.91], [1.44, 4.43, 40.95], [2.91, 6.78, 39.0], [1.45, 4.43, 38.05], [-0.0, 11.48, 37.09], [1.46, 4.43, 35.14], [0.01, 11.48, 34.18], [2.88, 6.76, 33.18], [0.02, 11.47, 31.3], [2.9, 6.66, 30.32], [1.22, 4.58, 29.21], [-1.41, 9.13, 50.34], [-2.88, 6.78, 49.74], [0.01, 6.78, 48.66], [-2.85, 6.78, 46.77], [0.01, 6.78, 45.78], [-1.45, 9.13, 44.82], [0.02, 6.78, 42.87], [-1.43, 9.13, 41.91], [-2.89, 6.78, 40.95], [-1.42, 9.13, 39.0], [-2.88, 6.78, 38.05], [-0.0, 6.78, 37.09], [-2.86, 6.78, 35.14], [0.01, 6.78, 34.18], [-1.46, 9.17, 33.24], [0.01, 6.75, 31.27], [-1.46, 9.21, 30.34], [-2.88, 6.83, 29.44]], "relaxed_positions_A": [[2.17, 6.54, 8.09], [2.16, 4.15, 7.26], [0.0, 3.52, 8.6], [0.0, 0.8, 8.72], [0.0, 14.05, 11.24], [-0.0, 11.4, 11.16], [-2.16, 10.57, 12.44], [-2.16, 7.92, 12.44], [2.16, 7.05, 14.93], [2.16, 4.39, 14.93], [0.0, 3.52, 16.18], [0.0, 0.87, 16.18], [0.0, 14.1, 18.68], [0.0, 11.44, 18.68], [-2.16, 10.57, 19.93], [-2.16, 7.92, 19.93], [2.16, 7.05, 22.43], [2.16, 4.39, 22.43], [0.01, 3.56, 23.76], [-0.02, 0.92, 23.6], [3.87, 7.13, 26.08], [-0.06, 11.55, 26.17], [-1.43, 9.79, 27.54], [-2.3, 7.37, 26.96], [-2.16, 6.54, 8.09], [-2.16, 4.15, 7.26], [0.0, 10.57, 8.6], [0.0, 7.85, 8.72], [0.0, 7.0, 11.24], [-0.0, 4.35, 11.16], [2.16, 10.57, 12.44], [2.16, 7.92, 12.44], [-2.16, 7.05, 14.93], [-2.16, 4.39, 14.93], [0.0, 10.57, 16.18], [0.0, 7.92, 16.18], [0.0, 7.05, 18.68], [0.0, 4.39, 18.68], [2.16, 10.57, 19.93], [2.16, 7.92, 19.93], [-2.16, 7.05, 22.43], [-2.16, 4.39, 22.43], [0.01, 10.59, 23.71], [-0.01, 7.94, 23.58], [0.14, 6.84, 25.96], [0.46, 4.28, 26.4], [-2.01, 4.27, 27.41], [1.88, 8.56, 26.92], [-1.41, 4.45, 50.35], [1.45, 9.15, 49.75], [0.01, 2.1, 48.67], [1.47, 9.15, 46.78], [0.01, 2.1, 45.78], [-1.45, 4.45, 44.83], [0.02, 2.1, 42.88], [-1.44, 4.45, 41.92], [1.44, 9.15, 40.96], [-1.43, 4.45, 39.01], [1.45, 9.15, 38.05], [-0.01, 2.1, 37.09], [1.46, 9.15, 35.14], [0.01, 2.1, 34.19], [-1.49, 4.44, 33.24], [-0.02, 2.06, 31.24], [-1.51, 4.41, 30.27], [1.47, 8.93, 29.44], [2.91, 6.8, 50.35], [1.45, 4.45, 49.75], [0.01, 11.5, 48.67], [1.47, 4.45, 46.78], [0.01, 11.5, 45.78], [2.88, 6.8, 44.83], [0.02, 11.5, 42.88], [2.89, 6.8, 41.92], [1.44, 4.45, 40.96], [2.9, 6.8, 39.01], [1.45, 4.45, 38.05], [-0.01, 11.5, 37.09], [1.46, 4.45, 35.14], [0.01, 11.5, 34.19], [2.88, 6.77, 33.2], [0.02, 11.49, 31.32], [2.92, 6.68, 30.32], [1.24, 4.58, 29.22], [-1.41, 9.15, 50.35], [-2.88, 6.8, 49.75], [0.01, 6.8, 48.67], [-2.86, 6.8, 46.78], [0.01, 6.8, 45.78], [-1.45, 9.15, 44.83], [0.02, 6.8, 42.88], [-1.44, 9.15, 41.92], [-2.89, 6.8, 40.96], [-1.43, 9.15, 39.01], [-2.88, 6.8, 38.05], [-0.01, 6.8, 37.09], [-2.87, 6.8, 35.14], [0.01, 6.8, 34.19], [-1.46, 9.19, 33.26], [0.03, 6.76, 31.26], [-1.44, 9.22, 30.34], [-2.9, 6.85, 29.43]], "largest_force_eV_per_A": 0.034}, "notes_on_the_results": {"warnings": ["r²SCAN all but closes Mg₂Sn's gap, so its edges are less sure.", "In r²SCAN's narrower gaps the two crystals' bands overlap, so charge that passes between them may make the offsets too small."]}, "run_times": ["structure search with the learned potential PET-MAD and D3 (102 atoms): 158 s on 16 vCPUs (AMD EPYC).", "r²SCAN+rVV10 potentials and edges of a bulk crystal in our DFT code, 2 runs (3 to 4 atoms): 4 to 6 s each on 16 vCPUs (AMD EPYC).", "HSE06 band edges of a bulk crystal in our DFT code, 2 runs (3 to 4 atoms): 6 to 26 s each on 16 vCPUs (AMD EPYC, Intel Xeon).", "r²SCAN+rVV10 relaxation of a slab in our DFT code, 3 runs (48 to 102 atoms): 28 to 194 s each on 16 vCPUs (AMD EPYC, Intel Xeon).", "r²SCAN+rVV10 single point of a slab in our DFT code, 3 runs (48 to 102 atoms): 49 to 294 s each on 16 vCPUs (AMD EPYC, Intel Xeon)."]}